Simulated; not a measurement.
{"material": "P2₁/m Nb₂Se₃(10-1) on Pnma Bi₂S₃(100)", "family": "metals on semiconductors and insulators", "design": {"substrate": "Bi2S3", "film": "Nb2Se3", "fit": 1}, "method": "One abrupt interface between two stoichiometric slabs in vacuum, at 0 K, with the film strained to the substrate. Indices are on the axes of each space group's standard setting. Each crystal was relaxed beforehand in r²SCAN+rVV10 in VASP. The learned potential PET-MAD ranked its faces and endings, and with D3 chose the arrangement, and but for magnetic metals and some other magnets set the film's thinning and inner displacements and each slab's far face, which DFT holds as they are. r²SCAN+rVV10 in our DFT code (PAW, 480 eV, dipole correction) relaxed up to 6 Å on each side of the interface, and the same atoms of each slab alone, for up to three pairs of endings. The values are those of the pair with the highest work of separation less the cost of its two cuts, which is the potential's less what the bare slabs gain in DFT. Band edges are those of the unstrained bulk crystals in HSE06, plus any spin–orbit shift, lined up by the atoms' potentials in each slab's middle, and followed to the interface along any field there. The spin–orbit shifts of Bi₂S₃ are HSE06's own, on that build. They're how far the whole zone's edges move, against the mean potential, when the coupling is turned on.", "check_against_measurements": {"summary": "The barriers were compared with published measurements on 249 pairs, whatever face was measured and with a pair's two barriers related by its measured gap, and were 0.45 eV off for electrons and 0.53 for holes (root mean square), with the largest misses on wide gaps. Their differences between two substrates under one metal beat predicting none, though for electrons only narrowly without the gaps of over 5 eV, but those between two metals on one substrate didn't: they were 0.44 eV off against 0.38, though 70% of those measured at 0.2 eV or more had the right sign. The works were compared with those of 62 pairs, mostly from liquid drops on ceramics or glass and then raised by 28% (the median by which the solid metals' calculated surface energies exceed their liquids' measured surface tensions), and were 0.76 J/m² too high on average, most of all on nitrides, SiC and diamond, and their differences were worse than predicting none (1.04 against 0.54 J/m²). The dipole is unchecked. Where two metals' barriers were calculated to differ by 0.65 eV or more, the measured difference was typically a third of that, so a ranking of metals is the calculation's, and may not hold in real contacts. The 25 electron barriers that were calculated at 0.6 eV or less, with 1.5 eV or more for holes, were 0.5 eV too low on average. About a fifth of the library was added after this comparison: most of its magnets, ordered alloys and semimetals, every crystal of over 24 atoms, and those with Pr, Nd or a noble gas. Eleven electron barriers with those metals, seven of them Cr's, were then 0.77 eV off, or 0.43 without Cr on BN, which was 2.2 eV too low. Three more were stopped unfinished.", "properties": {"electron barrier": {"bar": "missed, with an error in a change of substrate of 0.63 eV, against a bar of 0.40 and 1.31 for predicting no change", "least_change_taken_as_resolved": "0.65 eV"}, "hole barrier": {"bar": "missed, with an error in a change of substrate of 0.80 eV, against a bar of 0.40 and 1.71 for predicting no change", "least_change_taken_as_resolved": "0.8 eV"}}, "failed": {"a barrier's change between two metals on one substrate": "an error of 0.44 eV, against a bar of 0.40 and 0.38 for predicting no change", "work of separation": "an error in a change of 1.04 J/m², against a bar of 0.45 and 0.54 for predicting no change"}}, "known_limit": "Against measurements of liquid metals on crystals with a gap, this method's works of separation did worse than predicting no change. They are those of ideal, clean faces, and can be many times the measured ones, above all on diamond, SiC and nitrides.", "warnings": ["Nothing tests how far the two crystals would react in time, or whether this interface could be grown. Other faces, endings or oxygen contents can give very different values."], "caution": "Some of these results are doubtful; see the notes after them.", "substrate": {"formula": "Bi2S3", "space_group": "Pnma", "lattice_lengths_A": [11.379, 3.986, 11.102], "face": "(100)", "cells_in_the_ending": 1, "outer_planes_before_relaxing": "S, Bi at 0.6 Å, S at 1.0 Å, S at 1.9 Å", "on_the_relaxed_bare_face": "each element's outermost atom lies at a depth of 0.0 Å for S and 0.8 Å for Bi", "hse06_gap_eV": 1.47, "r2scan_rvv10_gap_without_spin_orbit_coupling_eV": 1.64, "spin_orbit_coupling_included": true, "bare_ionisation_energy_eV": 6.13, "bare_electron_affinity_eV": 4.66}, "film": {"formula": "Nb2Se3", "space_group": "P2_1/m", "lattice_lengths_A": [6.554, 3.453, 9.237], "face": "(10-1)", "cells_in_the_ending": 1, "outer_planes_before_relaxing": "Se₂, NbSe at 0.6 Å, Nb₂ at 1.8 Å, NbSe at 3.1 Å", "on_the_relaxed_bare_face": "each element's outermost atom lies at a depth of 0.0 Å for Se and 0.9 Å for Nb", "note": "The lattice lengths are the unstrained crystal's, and the bare levels the strained film's.", "bare_work_function_eV": 4.87}, "fit": "4 cells of Nb₂Se₃(10-1) on 3 of Bi₂S₃(100), with [1-21] along [011], in 132.8 Å² and 200 atoms; the film is strained by −0.8% and −2.8% in the plane and +1.5% along its normal", "values": {"electron_barrier_eV": -0.04, "hole_barrier_eV": 1.5, "work_of_separation_J_per_m2": 0.35, "shortest_distance_across_A": 2.87, "interface_dipole_eV": 0.24}, "standard_errors": {}, "definitions": {"electron_barrier_eV": "The substrate's conduction edge less the Fermi level.", "hole_barrier_eV": "The Fermi level less the substrate's valence edge.", "work_of_separation_J_per_m2": "The energy to part the interface into two relaxed slabs, with the film still strained.", "shortest_distance_across_A": "The shortest distance between an atom of the substrate and one of the film.", "interface_dipole_eV": "How far joining raises the film's levels against the substrate's, from where a common vacuum level puts them."}, "search": ["the learned potential PET-MAD, with D3's dispersion, relaxed 32 placings, and has a work of separation of 0.38 J/m² for this one", "Bi₂S₃ ends, before relaxing and in one cell of its face, in S, Bi at 0.6 Å, S at 1.0 Å, S at 1.9 Å", "Nb₂Se₃ ends, before relaxing and in one cell of its face, in Se₂, NbSe at 0.6 Å, Nb₂ at 1.8 Å, NbSe at 3.1 Å"], "other_endings": [], "bonding": "shortest distance across 2.87 Å (Nb–S, the film's atom first); contacts within 1.17 times their covalent radii and 0.7 Å of both atoms' shortest: Nb–S 0.8 per nm² at 2.87 Å", "structure": {"cell_A": [[3.986, 11.102, 0.0], [-11.959, 0.0, 0.0], [0.0, 0.0, 48.0]], "symbols": "S Bi S S Bi Bi S S Bi S S Bi S S Bi Bi S S Bi S S Bi S S Bi Bi S S Bi S S Bi S S Bi Bi S S Bi S S Bi S S Bi Bi S S Bi S S Bi S S Bi Bi S S Bi S S Bi S S Bi Bi S S Bi S S Bi S S Bi Bi S S Bi S S Bi S S Bi Bi S S Bi S S Bi S S Bi Bi S S Bi S S Bi S S Bi Bi S S Bi S S Bi S S Bi Bi S S Bi S Se Se Se Nb Nb Nb Nb Se Se Se Se Se Se Nb Nb Nb Nb Se Se Se Se Se Se Nb Nb Nb Nb Se Se Se Se Se Se Nb Nb Nb Nb Se Se Se Se Se Se Nb Nb Nb Nb Se Se Se Se Se Se Nb Nb Nb Nb Se Se Se Se Se Se Nb Nb Nb Nb Se Se Se Se Se Se Nb Nb Nb Nb Se Se Se", "substrate_atoms": 120, "positions_from_the_learned_potential_A": [[-6.98, 2.11, 7.04], [-4.99, 0.49, 7.8], [-4.99, 5.05, 7.99], [-6.98, 9.66, 9.02], [-6.99, 3.84, 9.21], [-4.99, 7.55, 9.78], [-4.99, 1.47, 10.14], [-6.98, 6.19, 10.96], [-6.98, 10.81, 11.37], [-4.99, 9.01, 12.01], [-6.98, 3.41, 12.83], [-4.98, 5.19, 13.44], [-4.98, 0.63, 13.88], [-6.98, 6.98, 14.71], [-6.98, 1.94, 15.1], [-4.98, 9.17, 15.43], [-4.98, 4.12, 15.82], [-6.98, 10.47, 16.66], [-6.98, 5.91, 17.09], [-4.98, 7.69, 17.71], [-6.98, 2.14, 18.52], [-4.98, 0.36, 19.13], [-4.98, 4.92, 19.57], [-6.98, 9.67, 20.4], [-6.98, 3.62, 20.79], [-4.98, 7.49, 21.12], [-4.98, 1.43, 21.51], [-6.98, 6.18, 22.34], [-6.98, 10.74, 22.78], [-4.98, 8.96, 23.39], [-6.91, 3.47, 24.25], [-4.91, 5.29, 24.82], [-4.97, 0.62, 25.32], [-6.96, 7.01, 26.0], [-6.95, 2.03, 26.48], [-4.92, 9.37, 26.84], [-4.91, 4.16, 27.22], [-6.95, 10.5, 28.09], [-6.96, 5.98, 28.36], [-4.98, 7.66, 28.9], [-3.0, 2.11, 7.04], [-1.01, 0.49, 7.8], [-1.01, 5.05, 7.99], [-3.0, 9.66, 9.02], [-3.0, 3.84, 9.21], [-1.0, 7.55, 9.78], [-1.0, 1.47, 10.14], [-3.0, 6.19, 10.96], [-3.0, 10.81, 11.37], [-1.0, 9.01, 12.01], [-2.99, 3.41, 12.83], [-1.0, 5.19, 13.44], [-1.0, 0.63, 13.88], [-2.99, 6.98, 14.71], [-2.99, 1.94, 15.1], [-1.0, 9.17, 15.43], [-1.0, 4.12, 15.82], [-2.99, 10.47, 16.66], [-2.99, 5.91, 17.09], [-1.0, 7.69, 17.71], [-2.99, 2.14, 18.52], [-1.0, 0.36, 19.13], [-1.0, 4.92, 19.57], [-2.99, 9.67, 20.4], [-2.99, 3.62, 20.79], [-1.0, 7.49, 21.12], [-1.0, 1.43, 21.51], [-2.99, 6.18, 22.34], [-2.99, 10.74, 22.78], [-1.0, 8.96, 23.39], [-2.99, 3.43, 24.22], [-0.95, 5.26, 24.83], [-0.98, 0.7, 25.24], [-2.88, 7.01, 26.07], [-2.95, 2.02, 26.48], [-0.96, 9.47, 27.05], [-0.98, 4.09, 27.21], [-2.99, 10.58, 28.3], [-2.98, 5.96, 28.42], [-0.88, 7.64, 29.28], [-10.97, 2.11, 7.04], [-8.98, 0.49, 7.8], [-8.98, 5.05, 7.99], [0.99, 9.66, 9.02], [0.99, 3.84, 9.21], [-8.97, 7.55, 9.78], [-8.98, 1.47, 10.14], [0.99, 6.19, 10.96], [0.99, 10.81, 11.37], [2.98, 9.01, 12.01], [1.0, 3.41, 12.83], [-8.97, 5.19, 13.44], [-8.97, 0.63, 13.88], [1.0, 6.98, 14.71], [-10.96, 1.94, 15.1], [2.99, 9.17, 15.43], [-8.97, 4.12, 15.82], [1.0, 10.47, 16.66], [1.0, 5.91, 17.09], [-8.97, 7.69, 17.71], [-10.96, 2.14, 18.52], [-8.97, 0.36, 19.13], [-8.97, 4.92, 19.57], [1.0, 9.67, 20.4], [1.0, 3.62, 20.79], [-8.97, 7.49, 21.12], [-8.97, 1.43, 21.51], [1.0, 6.18, 22.34], [1.0, 10.74, 22.78], [2.99, 8.96, 23.39], [1.03, 3.43, 24.22], [-8.93, 5.27, 24.81], [-8.89, 0.71, 25.26], [0.97, 6.97, 26.07], [-10.94, 2.0, 26.46], [3.0, 9.37, 26.82], [-8.95, 4.11, 27.2], [1.09, 10.62, 28.21], [1.05, 5.94, 28.42], [-8.98, 7.66, 28.94], [-4.11, 5.38, 40.87], [-2.49, 8.56, 40.96], [0.89, 8.82, 40.49], [-2.61, 0.16, 40.0], [-4.01, 7.53, 39.22], [-1.05, 7.49, 39.1], [1.5, 9.27, 37.95], [-1.95, 0.65, 37.64], [-2.6, 6.43, 37.41], [-1.09, 9.54, 37.24], [1.62, 9.36, 35.03], [-4.82, 6.91, 34.85], [-1.48, 7.15, 34.52], [-0.94, 9.61, 34.25], [-2.31, 0.23, 33.14], [-3.41, 5.84, 33.03], [-0.8, 7.66, 32.1], [-0.31, 10.13, 31.75], [3.09, 10.37, 31.23], [-3.35, 7.98, 31.49], [-6.11, 8.15, 40.87], [-8.47, 0.23, 40.96], [-5.09, 0.49, 40.49], [-4.6, 2.94, 40.0], [-6.0, 10.3, 39.22], [-3.05, 10.26, 39.1], [-4.48, 0.95, 37.95], [-3.94, 3.43, 37.64], [-4.59, 9.21, 37.41], [-7.07, 1.21, 37.24], [-4.34, 1.03, 34.98], [-6.8, 9.72, 34.84], [-3.44, 9.94, 34.6], [-6.92, 1.3, 34.28], [-4.44, 3.15, 33.14], [-5.33, 8.66, 33.08], [-2.81, 10.43, 32.2], [-6.32, 1.78, 31.74], [-2.94, 2.01, 31.33], [-5.31, 10.74, 31.36], [3.86, 10.93, 40.87], [-10.46, 3.01, 40.96], [-7.08, 3.27, 40.49], [-6.6, 5.71, 40.0], [-0.02, 1.97, 39.22], [-9.03, 1.94, 39.1], [-6.47, 3.72, 37.95], [-5.94, 6.2, 37.64], [-10.57, 0.88, 37.41], [-9.06, 3.98, 37.24], [-6.33, 3.8, 35.04], [-0.82, 1.37, 34.83], [-9.44, 1.6, 34.59], [-8.91, 4.08, 34.29], [-6.26, 5.7, 33.18], [-11.36, 0.3, 33.0], [-8.79, 2.08, 32.22], [-8.29, 4.52, 31.74], [-4.88, 4.81, 31.21], [0.7, 2.43, 31.3], [-2.12, 2.6, 40.87], [-0.5, 5.78, 40.96], [-9.08, 6.04, 40.49], [-8.59, 8.49, 40.0], [-2.02, 4.75, 39.22], [0.94, 4.71, 39.1], [-8.46, 6.5, 37.95], [-7.93, 8.98, 37.64], [-0.6, 3.66, 37.41], [0.9, 6.76, 37.24], [-8.33, 6.59, 35.0], [-2.81, 4.12, 34.8], [0.52, 4.36, 34.59], [1.03, 6.84, 34.31], [-8.47, 8.8, 33.2], [-1.37, 3.02, 33.01], [1.2, 4.87, 32.23], [1.7, 7.32, 31.85], [-6.92, 7.57, 31.54], [-1.32, 5.13, 31.39]], "relaxed_positions_A": [[-6.98, 2.11, 7.04], [-4.99, 0.49, 7.8], [-4.99, 5.05, 7.99], [-6.98, 9.66, 9.02], [-6.99, 3.84, 9.21], [-4.99, 7.55, 9.78], [-4.99, 1.47, 10.14], [-6.98, 6.19, 10.96], [-6.98, 10.81, 11.37], [-4.99, 9.01, 12.01], [-6.98, 3.41, 12.83], [-4.98, 5.19, 13.44], [-4.98, 0.63, 13.88], [-6.98, 6.98, 14.71], [-6.98, 1.94, 15.1], [-4.98, 9.17, 15.43], [-4.98, 4.12, 15.82], [-6.98, 10.47, 16.66], [-6.98, 5.91, 17.09], [-4.98, 7.69, 17.71], [-6.98, 2.14, 18.52], [-4.98, 0.36, 19.13], [-4.98, 4.92, 19.57], [-6.98, 9.67, 20.4], [-6.98, 3.62, 20.79], [-4.98, 7.49, 21.12], [-4.98, 1.43, 21.51], [-6.98, 6.18, 22.34], [-6.98, 10.74, 22.78], [-4.98, 8.96, 23.39], [-6.93, 3.47, 24.22], [-4.94, 5.28, 24.84], [-4.99, 0.62, 25.29], [-6.99, 6.99, 25.98], [-6.97, 2.02, 26.44], [-4.95, 9.37, 26.84], [-4.94, 4.15, 27.22], [-6.98, 10.54, 28.05], [-6.99, 5.99, 28.35], [-5.03, 7.67, 28.9], [-3.0, 2.11, 7.04], [-1.01, 0.49, 7.8], [-1.01, 5.05, 7.99], [-3.0, 9.66, 9.02], [-3.0, 3.84, 9.21], [-1.0, 7.55, 9.78], [-1.0, 1.47, 10.14], [-3.0, 6.19, 10.96], [-3.0, 10.81, 11.37], [-1.0, 9.01, 12.01], [-2.99, 3.41, 12.83], [-1.0, 5.19, 13.44], [-1.0, 0.63, 13.88], [-2.99, 6.98, 14.71], [-2.99, 1.94, 15.1], [-1.0, 9.17, 15.43], [-1.0, 4.12, 15.82], [-2.99, 10.47, 16.66], [-2.99, 5.91, 17.09], [-1.0, 7.69, 17.71], [-2.99, 2.14, 18.52], [-1.0, 0.36, 19.13], [-1.0, 4.92, 19.57], [-2.99, 9.67, 20.4], [-2.99, 3.62, 20.79], [-1.0, 7.49, 21.12], [-1.0, 1.43, 21.51], [-2.99, 6.18, 22.34], [-2.99, 10.74, 22.78], [-1.0, 8.96, 23.39], [-3.01, 3.43, 24.19], [-1.0, 5.25, 24.85], [-1.01, 0.7, 25.2], [-2.91, 7.01, 26.08], [-2.98, 2.01, 26.44], [-0.98, 9.44, 27.04], [-1.0, 4.1, 27.23], [-3.02, 10.59, 28.25], [-3.0, 5.97, 28.43], [-0.9, 7.68, 29.24], [-10.97, 2.11, 7.04], [-8.98, 0.49, 7.8], [-8.98, 5.05, 7.99], [0.99, 9.66, 9.02], [0.99, 3.84, 9.21], [-8.97, 7.55, 9.78], [-8.98, 1.47, 10.14], [0.99, 6.19, 10.96], [0.99, 10.81, 11.37], [2.98, 9.01, 12.01], [1.0, 3.41, 12.83], [-8.97, 5.19, 13.44], [-8.97, 0.63, 13.88], [1.0, 6.98, 14.71], [-10.96, 1.94, 15.1], [2.99, 9.17, 15.43], [-8.97, 4.12, 15.82], [1.0, 10.47, 16.66], [1.0, 5.91, 17.09], [-8.97, 7.69, 17.71], [-10.96, 2.14, 18.52], [-8.97, 0.36, 19.13], [-8.97, 4.92, 19.57], [1.0, 9.67, 20.4], [1.0, 3.62, 20.79], [-8.97, 7.49, 21.12], [-8.97, 1.43, 21.51], [1.0, 6.18, 22.34], [1.0, 10.74, 22.78], [2.99, 8.96, 23.39], [1.0, 3.43, 24.18], [-8.97, 5.24, 24.83], [-8.92, 0.71, 25.22], [0.95, 6.97, 26.08], [-10.96, 2.0, 26.41], [2.98, 9.36, 26.81], [-8.98, 4.08, 27.2], [1.07, 10.62, 28.17], [1.02, 5.99, 28.43], [-8.97, 7.69, 28.94], [-4.09, 5.41, 40.91], [-2.47, 8.59, 41.01], [0.91, 8.85, 40.53], [-2.59, 0.2, 40.05], [-3.99, 7.56, 39.27], [-1.03, 7.52, 39.15], [1.52, 9.31, 38.0], [-1.93, 0.69, 37.69], [-2.57, 6.47, 37.46], [-1.07, 9.57, 37.29], [1.62, 9.4, 35.0], [-4.79, 6.91, 34.85], [-1.46, 7.19, 34.55], [-0.94, 9.66, 34.24], [-2.42, 0.39, 33.16], [-3.31, 5.86, 33.04], [-0.82, 7.7, 32.11], [-0.32, 10.17, 31.73], [3.07, 10.42, 31.33], [-3.35, 8.01, 31.47], [-6.08, 8.19, 40.91], [-8.45, 0.27, 41.01], [-5.07, 0.52, 40.53], [-4.58, 2.97, 40.05], [-5.98, 10.33, 39.27], [-3.02, 10.3, 39.15], [-4.45, 0.98, 38.0], [-3.92, 3.46, 37.69], [-4.57, 9.24, 37.46], [-7.05, 1.24, 37.29], [-4.34, 1.06, 34.98], [-6.83, 9.76, 34.83], [-3.45, 9.97, 34.62], [-6.92, 1.34, 34.25], [-4.36, 3.08, 33.16], [-5.3, 8.7, 33.11], [-2.82, 10.45, 32.2], [-6.3, 1.8, 31.72], [-2.87, 2.09, 31.27], [-5.33, 10.76, 31.37], [3.88, 10.96, 40.91], [-10.44, 3.04, 41.01], [-7.06, 3.3, 40.53], [-6.57, 5.75, 40.05], [0.0, 2.01, 39.27], [-9.0, 1.97, 39.15], [-6.45, 3.76, 38.0], [-5.91, 6.24, 37.69], [-10.55, 0.92, 37.46], [-9.04, 4.02, 37.29], [-6.31, 3.82, 34.99], [-0.84, 1.41, 34.85], [-9.44, 1.64, 34.61], [-8.89, 4.11, 34.26], [-6.3, 5.77, 33.18], [-11.34, 0.4, 33.03], [-8.79, 2.1, 32.21], [-8.28, 4.55, 31.71], [-4.85, 4.83, 31.28], [0.69, 2.46, 31.29], [-2.1, 2.64, 40.91], [-0.47, 5.82, 41.01], [-9.05, 6.08, 40.53], [-8.57, 8.52, 40.05], [-1.99, 4.78, 39.27], [0.96, 4.74, 39.15], [-8.44, 6.53, 38.0], [-7.91, 9.01, 37.69], [-0.58, 3.69, 37.46], [0.93, 6.79, 37.29], [-8.32, 6.61, 34.98], [-2.79, 4.15, 34.84], [0.54, 4.4, 34.61], [1.05, 6.88, 34.29], [-8.46, 8.73, 33.21], [-1.32, 3.1, 33.02], [1.2, 4.88, 32.22], [1.7, 7.35, 31.82], [-6.89, 7.62, 31.51], [-1.3, 5.17, 31.35]], "largest_force_eV_per_A": 0.084}, "notes_on_the_results": {"warnings": ["A negative barrier's size isn't reliable, since the edges were corrected after the charge had settled, and the k-mesh misses the band's extremum. It means that there is little or no barrier, and that the other is about the gap.", "The comparison with measurements had no search of the whole zone, and took every spin–orbit shift from r²SCAN, so it doesn't test how the edges of Bi₂S₃ are found here."]}, "run_times": ["structure search with the learned potential PET-MAD and D3 (200 atoms): 399 s on 16 vCPUs (AMD EPYC).", "r²SCAN+rVV10 potentials and edges of a bulk crystal in our DFT code (20 atoms): 10 s on 16 vCPUs (Intel Xeon).", "HSE06 band edges of a bulk crystal in our DFT code (20 atoms): 10 s on 60 vCPUs (AMD EPYC).", "r²SCAN+rVV10 relaxation of a slab in our DFT code, 3 runs (80 to 200 atoms): 120 to 1,711 s each on 16 vCPUs (Intel Xeon).", "r²SCAN+rVV10 single point of a slab in our DFT code, 2 runs (120 to 200 atoms): 128 to 437 s each on 60 vCPUs (Intel Xeon).", "r²SCAN+rVV10 single point of a slab in our DFT code (80 atoms): 142 s on 16 vCPUs (Intel Xeon).", "HSE06 band edges of Bi₂S₃, at listed points and over the zone, in our DFT code (20 atoms): 26 s on 16 vCPUs (AMD EPYC).", "HSE06 band edges of Bi₂S₃ over the zone, without and with spin–orbit coupling, each started from r²SCAN, in our DFT code (20 atoms): 191 s on 16 vCPUs (Intel Xeon)."]}